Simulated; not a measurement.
{"material": "Cmce KO(111) on P6₃mc CuI(10-10)", "family": "junctions of semiconductors and insulators", "design": {"substrate": "CuI P6_3mc", "film": "KO", "fit": 1}, "method": "One abrupt interface between two stoichiometric slabs in vacuum, at 0 K, with the film strained to the substrate. Indices are on the axes of each space group's standard setting. Each crystal was relaxed beforehand in r²SCAN+rVV10 in VASP. The learned potential PET-MAD ranked its faces and endings, and with D3 chose the arrangement, and but for magnetic metals and some other magnets set the film's thinning and inner displacements and each slab's far face, which DFT holds as they are. r²SCAN+rVV10 in our DFT code (PAW, 480 eV, dipole correction) relaxed up to 6 Å on each side of the interface, and the same atoms of each slab alone, for up to three pairs of endings. The values are those of the pair with the highest work of separation less the cost of its two cuts, which is the potential's less what the bare slabs gain in DFT. Band edges are those of the unstrained bulk crystals in HSE06, plus any spin–orbit shift from r²SCAN in VASP, lined up by the atoms' potentials in each slab's middle, and followed to the interface along any field there.", "check_against_measurements": {"summary": "The valence offsets were compared with published measurements on 103 pairs, whatever face was measured, and the conduction offsets on 40, many of them derived from measured gaps. They were 0.91 and 0.93 eV off (root mean square). Half of the valence offsets were within 0.38 eV, but 19 missed by over 1 eV, and the worst by 3.9 eV. Sorted afterwards, those with a face that is said to be made neutral by a partly filled plane, or with a warning of a field, did no better than predicting no change, and those with a gap of over 6 eV were about 1.2 eV off. The work and the dipole are unchecked. About a fifth of the library was added after this comparison: most of its magnets, ordered alloys and semimetals, every crystal of over 24 atoms, and those with Pr, Nd or a noble gas.", "properties": {"valence offset": {"bar": "missed, with a mean error in a change of 0.92 eV, against a bar of 0.35 and 1.76 for predicting no change", "least_change_taken_as_resolved": "0.95 eV"}, "conduction offset": {"bar": "missed, with a mean error in a change of 0.70 eV, against a bar of 0.35 and 1.42 for predicting no change", "least_change_taken_as_resolved": "0.95 eV"}}}, "warnings": ["Nothing tests how far the two crystals would react in time, or whether this interface could be grown. Other faces, endings or oxygen contents can give very different values."], "caution": "Some of these results are doubtful; see the notes after them.", "substrate": {"formula": "CuI", "space_group": "P6_3mc", "lattice_lengths_A": [4.216, 4.216, 6.964], "face": "(10-10)", "cells_in_the_ending": 1, "outer_planes_before_relaxing": "CuI, CuI at 1.2 Å", "on_the_relaxed_bare_face": "each element's outermost atom lies at a depth of 0.0 Å for I and 1.3 Å for Cu", "hse06_gap_eV": 2.59, "r2scan_rvv10_gap_without_spin_orbit_coupling_eV": 1.72, "spin_orbit_coupling_included": true, "bare_ionisation_energy_eV": 5.59, "bare_electron_affinity_eV": 3.0}, "film": {"formula": "KO", "space_group": "Cmce", "lattice_lengths_A": [6.664, 6.911, 6.423], "face": "(111)", "cells_in_the_ending": 1, "outer_planes_before_relaxing": "K, KO at 0.7 Å, O₂ at 1.3 Å, KO at 1.9 Å", "on_the_relaxed_bare_face": "each element's outermost atom lies at a depth of 0.0 Å for K and 0.5 Å for O", "note": "The lattice lengths are the unstrained crystal's, and the bare levels the strained film's.", "hse06_gap_eV": 4.24, "r2scan_rvv10_gap_without_spin_orbit_coupling_eV": 2.93, "spin_orbit_coupling_included": false, "bare_ionisation_energy_eV": 3.09, "bare_electron_affinity_eV": -1.15}, "fit": "3 cells of KO(111) on 4 of CuI(10-10), with [11-2] along [1-21-3], in 117.4 Å² and 200 atoms; the film is strained by +2.0% and −0.3% in the plane and −0.6% along its normal", "values": {"valence_offset_eV": 0.12, "conduction_offset_eV": 1.76, "work_of_separation_J_per_m2": 0.2, "shortest_distance_across_A": 3.14, "interface_dipole_eV": -2.39, "alignment": "between types I and II, as the two valence edges are nearly level"}, "standard_errors": {}, "definitions": {"valence_offset_eV": "The film's valence edge less the substrate's.", "conduction_offset_eV": "The film's conduction edge less the substrate's.", "work_of_separation_J_per_m2": "The energy to part the interface into two relaxed slabs, with the film still strained.", "shortest_distance_across_A": "The shortest distance between an atom of the substrate and one of the film.", "interface_dipole_eV": "How far joining raises the film's levels against the substrate's, from where a common vacuum level puts them."}, "search": ["the learned potential PET-MAD, with D3's dispersion, relaxed 32 placings, and has a work of separation of 0.37 J/m² for this one", "CuI ends, before relaxing and in one cell of its face, in CuI, CuI at 1.2 Å", "KO ends, before relaxing and in one cell of its face, in K, KO at 0.7 Å, O₂ at 1.3 Å, KO at 1.9 Å"], "other_endings": [], "bonding": "shortest distance across 3.14 Å (O–I, the film's atom first); contacts within 1.17 times their covalent radii and 0.7 Å of both atoms' shortest: K–I 10.2 per nm² at 3.26–3.92 Å, K–Cu 0.9 per nm² at 3.63 Å", "structure": {"cell_A": [[4.216, 6.964, 0.0], [-12.648, 6.964, 0.0], [0.0, 0.0, 50.4]], "symbols": "Cu I Cu I Cu I Cu I Cu I Cu I Cu I Cu I Cu I Cu I Cu I Cu I Cu I Cu I Cu I Cu I Cu I Cu I Cu I Cu I Cu I Cu I Cu I Cu I Cu I Cu I Cu I Cu I Cu I Cu I Cu I Cu I Cu I Cu I Cu I Cu I Cu I Cu I Cu I Cu I K K O O O O K K K K O O O O K K K K O O O O K K K K O O O O K K K K O O O O K K K K O O O O K K K K O O O O K K K K O O O O K K K K O O O O K K K K O O O O K K K K O O O O K K K K O O O O K K K K O O O O K K K K O O O O K K K K O O O O K K", "substrate_atoms": 80, "positions_from_the_learned_potential_A": [[-8.96, 6.65, 8.55], [-8.58, 11.5, 7.23], [-6.47, 10.79, 8.5], [-6.79, 8.11, 8.49], [-6.25, 7.03, 10.77], [-6.33, 11.4, 11.01], [-8.43, 10.45, 12.18], [-8.43, 7.86, 12.18], [-4.22, 6.97, 14.61], [-4.22, 11.35, 14.61], [-6.32, 10.45, 15.83], [-6.32, 7.86, 15.83], [-6.32, 6.97, 18.26], [-6.32, 11.35, 18.26], [-8.42, 10.57, 19.75], [-8.43, 7.94, 19.32], [-4.31, 7.32, 21.84], [-8.47, 4.97, 21.88], [-6.34, 10.47, 21.42], [-6.28, 8.4, 23.07], [-4.74, 6.65, 8.55], [-4.37, 11.5, 7.23], [-6.47, 3.82, 8.5], [-2.57, 8.11, 8.49], [-2.03, 7.03, 10.77], [-6.33, 4.44, 11.01], [-4.22, 10.45, 12.18], [-4.22, 7.86, 12.18], [-0.0, 6.97, 14.61], [-4.22, 4.38, 14.61], [-6.32, 3.48, 15.83], [-2.11, 7.86, 15.83], [-2.11, 6.97, 18.26], [-6.32, 4.38, 18.26], [-4.26, 10.51, 19.73], [-4.23, 7.94, 19.35], [0.07, 7.33, 21.81], [-4.24, 4.78, 22.08], [-6.4, 3.54, 21.25], [-2.12, 8.34, 22.75], [3.69, 6.65, 8.55], [-0.15, 4.54, 7.23], [1.96, 3.82, 8.5], [-11.0, 8.11, 8.49], [-10.47, 7.03, 10.77], [2.1, 4.44, 11.01], [0.0, 3.48, 12.18], [0.0, 0.9, 12.18], [-8.43, 6.97, 14.61], [-8.43, 11.35, 14.61], [2.11, 3.48, 15.83], [-10.54, 7.86, 15.83], [-10.54, 6.97, 18.26], [2.11, 4.38, 18.26], [0.1, 3.56, 19.74], [0.02, 0.98, 19.34], [-8.4, 8.94, 21.66], [-8.43, 11.95, 22.09], [-10.47, 10.38, 21.36], [-10.45, 8.4, 23.2], [-0.53, 6.65, 8.55], [-4.37, 4.54, 7.23], [-2.25, 3.82, 8.5], [1.64, 8.11, 8.49], [2.18, 7.03, 10.77], [-2.11, 4.44, 11.01], [-4.22, 3.48, 12.18], [0.0, 7.86, 12.18], [-0.0, 0.0, 14.61], [-0.0, 4.38, 14.61], [-2.11, 3.48, 15.83], [2.11, 7.86, 15.83], [2.11, 6.97, 18.26], [-2.11, 4.38, 18.26], [-4.28, 3.57, 19.73], [0.0, 7.95, 19.31], [0.15, 0.67, 21.89], [0.06, 4.8, 22.07], [-2.1, 3.65, 21.03], [-2.11, 1.59, 22.76], [-11.27, 7.83, 43.17], [-8.07, 10.14, 42.69], [-8.71, 7.49, 42.65], [-8.28, 12.73, 42.06], [3.0, 5.13, 41.91], [-9.34, 8.1, 41.42], [-5.71, 12.37, 41.41], [1.65, 3.16, 40.72], [-8.59, 12.31, 39.47], [-9.66, 7.65, 38.8], [-6.03, 11.98, 38.81], [-9.94, 10.32, 38.29], [-7.04, 7.28, 38.12], [-6.68, 12.57, 37.58], [-7.33, 9.95, 37.61], [-8.36, 5.28, 36.92], [-10.23, 9.88, 35.68], [-7.05, 12.17, 34.99], [-7.69, 9.55, 35.02], [-11.55, 7.88, 34.47], [-8.65, 4.84, 34.3], [-8.28, 10.13, 33.76], [-8.94, 7.51, 33.79], [-5.76, 9.81, 33.1], [-11.84, 7.44, 31.86], [-8.66, 9.73, 31.17], [-9.3, 7.11, 31.2], [-8.94, 12.4, 30.65], [-6.07, 9.43, 30.53], [-9.96, 7.73, 30.0], [-6.32, 12.05, 29.92], [-7.4, 7.4, 29.29], [-9.22, 11.85, 28.03], [-10.27, 7.31, 27.27], [-6.63, 11.54, 27.35], [-10.6, 9.91, 26.91], [-7.72, 6.97, 26.75], [-7.29, 12.18, 26.18], [-7.95, 9.54, 25.91], [-4.75, 11.81, 25.4], [-2.84, 3.19, 43.17], [0.36, 5.5, 42.69], [-0.28, 2.84, 42.65], [0.15, 8.08, 42.06], [-1.21, 7.45, 41.91], [-0.91, 3.46, 41.42], [2.72, 7.72, 41.41], [-2.56, 5.48, 40.72], [-0.16, 7.66, 39.47], [-1.23, 3.01, 38.8], [2.4, 7.33, 38.81], [-1.51, 5.67, 38.29], [1.39, 2.64, 38.12], [1.76, 7.93, 37.58], [1.1, 5.31, 37.61], [0.07, 0.64, 36.92], [-1.8, 5.23, 35.68], [1.38, 7.53, 34.99], [0.74, 4.9, 35.02], [-3.12, 3.23, 34.47], [-0.22, 0.2, 34.3], [0.15, 5.49, 33.76], [-0.51, 2.87, 33.79], [2.68, 5.16, 33.1], [-3.41, 2.8, 31.86], [-0.23, 5.09, 31.17], [-0.87, 2.47, 31.2], [-0.51, 7.76, 30.65], [2.36, 4.78, 30.53], [-1.53, 3.08, 30.0], [2.11, 7.4, 29.93], [1.03, 2.75, 29.3], [-0.79, 7.21, 28.01], [-1.85, 2.66, 27.29], [1.79, 6.88, 27.37], [-2.15, 5.28, 26.88], [0.71, 2.32, 26.77], [1.15, 7.52, 26.18], [0.51, 4.87, 25.86], [3.7, 7.15, 25.47], [-7.05, 5.51, 43.17], [-3.85, 7.82, 42.69], [-4.49, 5.17, 42.65], [-4.07, 10.41, 42.06], [-5.43, 9.78, 41.91], [-5.12, 5.78, 41.42], [-1.49, 10.04, 41.41], [-6.78, 7.8, 40.72], [-4.38, 9.99, 39.47], [-5.44, 5.33, 38.8], [-1.82, 9.66, 38.81], [-5.72, 7.99, 38.29], [-2.83, 4.96, 38.12], [-2.46, 10.25, 37.58], [-3.11, 7.63, 37.61], [-4.15, 2.96, 36.92], [-6.01, 7.56, 35.68], [-2.83, 9.85, 34.99], [-3.48, 7.23, 35.02], [-7.33, 5.56, 34.47], [-4.43, 2.52, 34.3], [-4.07, 7.81, 33.76], [-4.72, 5.19, 33.79], [-1.54, 7.49, 33.1], [-7.62, 5.12, 31.86], [-4.44, 7.41, 31.17], [-5.09, 4.79, 31.2], [-4.72, 10.08, 30.65], [-1.85, 7.1, 30.53], [-5.74, 5.4, 30.0], [-2.1, 9.72, 29.93], [-3.18, 5.08, 29.28], [-5.0, 9.53, 28.01], [-6.06, 5.01, 27.31], [-2.4, 9.24, 27.35], [-6.38, 7.6, 26.9], [-3.49, 4.66, 26.74], [-3.06, 9.91, 26.2], [-3.68, 7.24, 25.83], [-4.69, 2.61, 25.46]], "relaxed_positions_A": [[-8.96, 6.65, 8.55], [-8.58, 11.5, 7.23], [-6.47, 10.79, 8.5], [-6.79, 8.11, 8.49], [-6.25, 7.03, 10.77], [-6.33, 11.4, 11.01], [-8.43, 10.45, 12.18], [-8.43, 7.86, 12.18], [-4.22, 6.97, 14.61], [-4.22, 11.35, 14.61], [-6.32, 10.45, 15.83], [-6.32, 7.86, 15.83], [-6.32, 6.97, 18.26], [-6.32, 11.35, 18.26], [-8.44, 10.46, 19.67], [-8.43, 7.82, 19.32], [-4.44, 7.28, 21.83], [-8.87, 4.75, 21.86], [-7.17, 10.97, 21.64], [-6.39, 8.11, 23.19], [-4.74, 6.65, 8.55], [-4.37, 11.5, 7.23], [-6.47, 3.82, 8.5], [-2.57, 8.11, 8.49], [-2.03, 7.03, 10.77], [-6.33, 4.44, 11.01], [-4.22, 10.45, 12.18], [-4.22, 7.86, 12.18], [0.0, 6.97, 14.61], [-4.22, 4.38, 14.61], [-6.32, 3.48, 15.83], [-2.11, 7.86, 15.83], [-2.11, 6.97, 18.26], [-6.32, 4.38, 18.26], [-4.16, 10.54, 19.63], [-4.23, 7.95, 19.36], [0.1, 7.2, 21.82], [-4.43, 4.68, 21.96], [-6.72, 3.38, 21.67], [-2.14, 8.07, 22.81], [3.69, 6.65, 8.55], [-0.15, 4.54, 7.23], [1.96, 3.82, 8.5], [-11.0, 8.11, 8.49], [-10.47, 7.03, 10.77], [2.1, 4.44, 11.01], [0.0, 3.48, 12.18], [0.0, 0.9, 12.18], [-8.43, 6.97, 14.61], [-8.43, 11.35, 14.61], [2.11, 3.48, 15.83], [-10.54, 7.86, 15.83], [-10.54, 6.97, 18.26], [2.11, 4.38, 18.26], [-0.02, 3.46, 19.59], [0.02, 0.85, 19.56], [-8.35, 8.87, 21.67], [-8.54, 12.09, 23.55], [-9.76, 10.81, 21.67], [-10.44, 8.38, 23.24], [-0.53, 6.65, 8.55], [-4.37, 4.54, 7.23], [-2.25, 3.82, 8.5], [1.64, 8.11, 8.49], [2.18, 7.03, 10.77], [-2.11, 4.44, 11.01], [-4.22, 3.48, 12.18], [0.0, 7.86, 12.18], [0.0, 0.0, 14.61], [0.0, 4.38, 14.61], [-2.11, 3.48, 15.83], [2.11, 7.86, 15.83], [2.11, 6.97, 18.26], [-2.11, 4.38, 18.26], [-4.21, 3.57, 19.63], [-0.0, 7.95, 19.34], [0.12, 0.35, 22.14], [0.29, 4.65, 21.91], [-2.08, 3.6, 21.13], [-2.15, 1.58, 22.8], [-11.27, 7.88, 43.24], [-8.07, 10.19, 42.75], [-8.71, 7.54, 42.72], [-8.29, 12.78, 42.12], [3.0, 5.18, 41.97], [-9.34, 8.15, 41.48], [-5.71, 12.42, 41.47], [1.65, 3.21, 40.78], [-8.6, 12.36, 39.54], [-9.66, 7.7, 38.86], [-6.03, 12.03, 38.87], [-9.94, 10.36, 38.36], [-7.04, 7.33, 38.19], [-6.68, 12.62, 37.65], [-7.33, 10.0, 37.68], [-8.37, 5.33, 36.98], [-10.23, 9.93, 35.74], [-7.05, 12.22, 35.05], [-7.7, 9.6, 35.09], [-11.55, 7.93, 34.54], [-8.65, 4.89, 34.37], [-8.29, 10.18, 33.83], [-8.94, 7.56, 33.86], [-5.76, 9.86, 33.16], [-11.84, 7.49, 31.92], [-8.66, 9.78, 31.23], [-9.3, 7.16, 31.26], [-8.94, 12.45, 30.72], [-6.07, 9.46, 30.56], [-9.94, 7.76, 30.05], [-6.33, 12.1, 30.03], [-7.38, 7.43, 29.42], [-9.22, 11.98, 28.13], [-10.21, 7.5, 27.4], [-6.58, 11.62, 27.39], [-10.57, 10.09, 27.0], [-7.7, 7.09, 26.84], [-7.28, 12.44, 26.41], [-7.93, 9.64, 25.96], [-4.78, 12.0, 25.4], [-2.84, 3.24, 43.24], [0.36, 5.55, 42.75], [-0.28, 2.89, 42.72], [0.15, 8.13, 42.12], [-1.21, 7.5, 41.97], [-0.91, 3.51, 41.48], [2.72, 7.77, 41.47], [-2.56, 5.53, 40.78], [-0.16, 7.71, 39.54], [-1.23, 3.06, 38.86], [2.4, 7.38, 38.87], [-1.51, 5.72, 38.36], [1.39, 2.69, 38.19], [1.75, 7.98, 37.65], [1.1, 5.36, 37.68], [0.07, 0.69, 36.98], [-1.8, 5.28, 35.74], [1.38, 7.58, 35.05], [0.74, 4.95, 35.09], [-3.12, 3.28, 34.54], [-0.22, 0.25, 34.37], [0.14, 5.54, 33.83], [-0.51, 2.92, 33.86], [2.67, 5.21, 33.16], [-3.41, 2.84, 31.92], [-0.23, 5.14, 31.23], [-0.87, 2.52, 31.26], [-0.51, 7.81, 30.72], [2.36, 4.83, 30.58], [-1.52, 3.12, 30.05], [2.09, 7.45, 30.03], [1.05, 2.82, 29.42], [-0.81, 7.31, 28.06], [-1.85, 2.84, 27.42], [1.78, 7.02, 27.43], [-2.21, 5.42, 26.91], [0.75, 2.55, 26.86], [1.14, 7.71, 26.3], [0.65, 5.04, 25.8], [3.73, 7.54, 25.71], [-7.06, 5.56, 43.24], [-3.85, 7.87, 42.75], [-4.5, 5.21, 42.72], [-4.07, 10.46, 42.12], [-5.43, 9.82, 41.97], [-5.12, 5.83, 41.48], [-1.49, 10.09, 41.47], [-6.78, 7.85, 40.78], [-4.38, 10.03, 39.54], [-5.45, 5.38, 38.86], [-1.82, 9.7, 38.87], [-5.73, 8.04, 38.36], [-2.83, 5.01, 38.19], [-2.46, 10.3, 37.65], [-3.12, 7.68, 37.68], [-4.15, 3.01, 36.98], [-6.02, 7.61, 35.74], [-2.84, 9.9, 35.05], [-3.48, 7.28, 35.09], [-7.34, 5.6, 34.54], [-4.44, 2.57, 34.37], [-4.07, 7.86, 33.83], [-4.72, 5.24, 33.86], [-1.54, 7.53, 33.16], [-7.62, 5.17, 31.92], [-4.44, 7.46, 31.23], [-5.09, 4.84, 31.26], [-4.73, 10.13, 30.72], [-1.85, 7.15, 30.56], [-5.73, 5.43, 30.05], [-2.11, 9.77, 30.0], [-3.18, 5.14, 29.37], [-4.99, 9.65, 28.09], [-6.07, 5.08, 27.38], [-2.41, 9.33, 27.34], [-6.38, 7.7, 27.0], [-3.52, 4.79, 26.76], [-3.1, 10.03, 26.23], [-3.78, 7.37, 25.88], [-4.72, 2.69, 25.44]], "largest_force_eV_per_A": 0.047}, "notes_on_the_results": {"warnings": ["The joined cell has next to no gap in r²SCAN, so the offsets depend on how the states there are filled.", "The joined cell has rearranged, moving an atom of Cu in CuI by 2.0 Å, and another search could end elsewhere.", "Alone, the slab of CuI has rearranged, moving an atom of Cu by 2.0 Å, much as in the joined cell. Its bare levels are that slab's, and the work is measured against it."]}, "run_times": ["structure search with the learned potential PET-MAD and D3 (200 atoms): 356 s on 16 vCPUs (Intel Xeon).", "r²SCAN+rVV10 potentials and edges of a bulk crystal in our DFT code, 2 runs (4 to 8 atoms): 4 to 6 s each on 16 vCPUs (AMD EPYC).", "HSE06 band edges of a bulk crystal in our DFT code, 2 runs (4 to 8 atoms): 7 to 8 s each on 16 vCPUs (AMD EPYC).", "r²SCAN+rVV10 relaxation of a slab in our DFT code, 4 runs (80 to 200 atoms): 209 to 4,329 s each on 16 vCPUs (Intel Xeon).", "r²SCAN+rVV10 single point of a slab in our DFT code (200 atoms): 849 s on 60 vCPUs (Intel Xeon).", "r²SCAN+rVV10 single point of a slab in our DFT code, 2 runs (80 to 120 atoms): 97 to 216 s each on 16 vCPUs (Intel Xeon).", "r²SCAN+rVV10 single point of a slab in our DFT code, with no result as it stopped with an error, 2 runs: 831 to 870 s each on 16 vCPUs (Intel Xeon)."]}